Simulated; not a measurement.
{"property": "segregation of a dopant, solute or vacancy to a planar fault", "host": "C", "host_structure": "diamond-cubic", "fault": "intrinsic stacking fault on (1 1 1)", "guest": "interstitial Na, at a charge of +1", "series": ["Interstitials at the intrinsic stacking fault on (1 1 1) in diamond-cubic C"], "definition": "A segregation energy is that of the cell with the guest at a site, less that with it at the reference, 9.5 Å from the fault's middle. A negative one means that the fault binds the guest. The cell has a uniform background of opposite charge, and no free carriers. The record is for this charge alone, which needn't be the stable one.", "method": "r²SCAN in VASP 6.6.1, with plane waves and PAW, in a fixed periodic cell of 264 sites, in which the faults lie 23 Å apart and the guest 8.7 Å from its images. The learned potential PET-MAD, which knows no charge, relaxed 24 starts, in the empty spheres and bonds near the fault and far from it. r²SCAN relaxed every atom from 13 starts, among them the potential's lowest forms, shaken and without symmetry. It took the PAW files C and Na_pv, and our own optimiser moved the atoms. Any Bader charges are critic2's, on VASP's grid, and any moments are within the PAW spheres. The plane waves had a cutoff of 500 eV, with Gaussian smearing of 0.01 eV, and energies are taken to zero width. The k-mesh was 3×3×1, shifted off Γ. Each final structure was run with and without spin, unless it had closed shells and a gap of over 0.4 eV, and the lower state kept. HSE06 and PBEsol repeated the main sites as single points on r²SCAN's structures, at 500 and 500 eV. The structures were scaled by 0.998 for PBEsol, which brings the pure host to that functional's own volume. HSE06 began from r²SCAN's spin, at the one k-point (¼, ¼, ¼) and with a coarser grid for the orbitals, and its energies add r²SCAN's change from those to its own mesh and grid. There is no spin–orbit coupling, and no vibration or temperature. Neighbours are listed out to 1.88 Å, or to 1.22 times the nearest one's distance if that is more. The clean fault's and the perfect crystal's values are from smaller cells, with their own meshes and cutoffs. VASP's warning BRMIX is harmless where it comes from starting a charged cell with neutral atoms' densities.", "known_errors": "No segregation energy has been checked against a measurement. Wider or longer cells moved ten guests' energies by 0.003 eV (3%) on average, and at most by 0.019. A search with about three times the starts, and harder shakes, changed one of 32 cases drawn at random by over 0.01 eV: an interstitial H, by 0.08. None of those guests had a lone pair. Any checks and tests that are quoted were made in another program, our DFT code, on like cells. On 33 cases in semiconductors, the two programs' segregation energies differed on average by 0.005 eV (2%) in r²SCAN and 0.004 (2%) in HSE06, and at most by 0.04 of 1.5 eV.", "segregation_energy_on_the_lowest_site_found_in_the_fault's_own_layers_eV": {"r2SCAN": -3.147, "HSE06": -3.124, "PBEsol": -3.046}, "agreement": "The methods agree on the sign. They span 0.101, or 3% of their mean size.", "sites": [{"height_ang": 1.04, "segregation_energy_eV": {"r2SCAN": -3.147, "HSE06": -3.124, "PBEsol": -3.046}, "r2SCAN": {"neighbours_ang": "6 C at 1.800, 6 C at 2.029", "bader_charge_e": 0.7, "gap_on_a_mesh_that_misses_the_band_edges_eV": 4.06}}, {"height_ang": 2.86, "segregation_energy_eV": {"r2SCAN": -0.037}, "r2SCAN": {"neighbours_ang": "4 C at 1.732, 3 C at 1.910, 3 C at 1.917", "bader_charge_e": 0.7, "gap_on_a_mesh_that_misses_the_band_edges_eV": 3.86}}, {"height_ang": 3.35, "segregation_energy_eV": {"r2SCAN": -0.035}, "r2SCAN": {"neighbours_ang": "4 C at 1.734, 3 C at 1.906, 3 C at 1.920", "bader_charge_e": 0.7, "gap_on_a_mesh_that_misses_the_band_edges_eV": 3.83}}, {"height_ang": 4.92, "segregation_energy_eV": {"r2SCAN": -0.001}, "r2SCAN": {"neighbours_ang": "4 C at 1.732, 3 C at 1.909, 3 C at 1.917", "bader_charge_e": 0.7, "gap_on_a_mesh_that_misses_the_band_edges_eV": 3.77}}, {"height_ang": -9.53, "role": "the reference", "stands_at_eV": 0.0, "r2SCAN": {"neighbours_ang": "4 C at 1.733, 3 C at 1.908, 3 C at 1.918", "bader_charge_e": 0.7, "gap_on_a_mesh_that_misses_the_band_edges_eV": 3.64}}], "clean_fault_r2SCAN": {"energy_mJ_per_m2": 287, "expansion_along_the_normal_ang": 0.058, "volume_for_each_site_ang3": 5.66}, "perfect_crystal_r2SCAN": {"space_group": "Fd-3m (227)", "unstrained_cell_to_which_the_indices_refer": {"a_ang": 3.561, "b_ang": 3.561, "c_ang": 3.561, "alpha": 90.0, "beta": 90.0, "gamma": 90.0}, "bulk_modulus_at_fixed_shape_and_sites_GPa": 452, "unstrained_gap_on_its_own_denser_mesh_eV": 4.36}, "structures_r2SCAN": {"about": "The atoms are those nearest the guest, in Å from it, with z along the fault's normal.", "cell_ang": [[7.554, -4.361, 0.0], [0.0, 8.722, 0.0], [0.0, 0.0, 22.672]], "at_a_height_of_1.04_ang": ["Na 0.000 0.000 0.000", "C -1.378 -0.796 -0.840", "C 1.378 -0.795 -0.840", "C 0.000 1.591 -0.840", "C -1.375 -0.794 0.851", "C 1.375 -0.794 0.851", "C 0.000 1.588 0.851", "C 1.312 0.757 -1.349", "C 0.000 -1.514 -1.349", "C -1.311 0.757 -1.349", "C 1.311 0.757 1.352", "C 0.000 -1.513 1.353", "C -1.310 0.757 1.353"], "at_the_reference": ["Na 0.000 0.000 0.000", "C 0.000 0.000 1.731", "C 1.407 0.812 -0.602", "C 0.000 -1.625 -0.601", "C -1.407 0.812 -0.601", "C 1.351 0.780 1.099", "C 0.000 -1.559 1.099", "C -1.351 0.780 1.099", "C 0.000 1.552 -1.126", "C -1.344 -0.776 -1.126", "C 1.344 -0.776 -1.126"]}, "run_times": ["r²SCAN relaxation of the perfect crystal, in VASP (2 atoms): 87 s on 16 vCPUs (AMD EPYC).", "r²SCAN relaxation of a fault, with single points of it and of the perfect crystal, in VASP (22 atoms): 213 s on 32 vCPUs (AMD EPYC).", "a search of a guest's sites and forms on the learned potential PET-MAD (264 atoms): 322 s on 16 vCPUs (AMD EPYC).", "r²SCAN runs of the wide cell without a guest, in VASP, 2 runs (264 atoms): 1,378 to 15,160 s each on 32 vCPUs (AMD EPYC).", "r²SCAN relaxation and single point of a guest at one site, in VASP, 13 runs (265 atoms): 6,693 to 16,184 s each on 32 vCPUs (AMD EPYC, Intel Xeon).", "HSE06 single points on r²SCAN's structures, in VASP, 2 runs (265 atoms): 1,873 to 2,648 s each on 32 vCPUs (AMD EPYC, Intel Xeon).", "PBEsol search for the perfect crystal's volume, in VASP (2 atoms): 15 s on 16 vCPUs (AMD EPYC).", "PBEsol single points on r²SCAN's structures, in VASP, 2 runs (265 atoms): 412 to 544 s each on 32 vCPUs (AMD EPYC, Intel Xeon)."]}